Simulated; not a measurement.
{"film": "amorphous InGaZnO₄ (cooled at 3 K/ps)", "defect": "an added N₂ molecule", "series": "N₂ molecules in amorphous InGaZnO₄ (cooled at 3 K/ps), from site to site", "method": "Plane-wave PAW DFT in our DFT code, at the one k-point (¼, ¼, ¼) and at the film's own fixed lattice. r²SCAN found the structures, with the middle of a smooth cutoff at 330 eV in the searches and then at 540 eV. HSE06, DD-PBE0 and HISS are single points at those structures, at 510 eV. DD-PBE0 has 1/ε∞ = 0.275 of exact exchange, by the film's calculated ε∞, and HISS is a double range-separated hybrid. An even number of electrons was relaxed without spin, and then tested for a lower magnetic state in r²SCAN, but not in the hybrids. \"HSE06, relaxed\" is no single point, but has each structure converged again in HSE06. At each charge DFT relaxed starting structures about the site. Where a first round of those gave a form of the wanted sort, with an even number of electrons, a learned potential proposed more. The lowest form of that sort was taken, which needn't be the lowest in the cell. Where hops were searched, it then settled, step by step, into any lower minimum that it reaches with its charge kept, either over less than 0.2 eV or, if that minimum is no hop away, by a way no higher than its lowest hop. The film wasn't annealed about it. Only whole, neutral N₂ was searched. The first starts lay within about 3.5 Å of the chosen O, and were followed wherever they relaxed to. No dispersion correction was added, which would lower a molecule's energy in the film. Its turning and rattling are treated as harmonic vibrations, which is crude in a wide void. A hop moves the defect by over 1.5 Å, or changes which anions are bonded to each other. It keeps its charge all the way, and in r²SCAN has a barrier back of at least 0.15 eV. Ways on which the charge leaves for a band weren't aimed at, and don't count. A hop may only cross the void that it's in, and leaving that can take several times as much, so the lowest doesn't show how mobile it is. It starts beside its cell's widest void, so the barriers to leaving that are probably higher than those between narrower places. A hop's barrier is r²SCAN's highest saddle over the start, with no zero-point energy or correction for images. Where it has several, those within 0.1 eV of that one were tested too, and some lower ones, as where its prefactor is large. Its rate adds the waiting time over any of them that lengthens the wait by a quarter or more in some method. An untested one may still be the slowest. A rate is along that one way, and counts no time in any minimum but the start. A hop's end may fall further. A single hop may be undone, so these aren't the activation energies of diffusion. Climbing-image nudged elastic bands (NEBs) ran towards the likeliest neighbouring minima. A saddle was sought at each hump, and any that converged was relaxed down both sides, until saddles, or NEBs with no hump, joined the two ends, or a few rounds had run. The lowest hops found are given, with each sort of end in turn. Rates are from harmonic transition-state theory with quantum modes and no thermal expansion, times Skodje and Truhlar's tunnelling factor for a parabolic barrier. A prefactor is one saddle's rate divided by exp(−barrier/kT), so it includes the zero-point energy, which the barrier leaves out. Every method's rate has r²SCAN's prefactor, in which any other mode within 15 cm⁻¹ of zero counts as 15. The modes are the whole cell's, at the lower cutoff. Structures and charges are r²SCAN's. A way that was still unjoined after a few rounds of NEBs was dropped, unless those put it under every joined hop, in which case more were run. In, Ga and Zn count as bonded to O, F or N within 2.65, 2.35 and 2.5 Å, and to Cl within 0.35 more. Two anions are bonded within 2.1 Å, or 2.3 with Cl. A metal's count of O leaves out an added O₂. Its bond to O is broken or made if it passes that length by 0.15 Å on both sides.", "film's_making": "The film is modelled by 8 cubic, periodic and stoichiometric cells of 168 atoms, with no surface and no hydrogen of their own. A learned potential cooled each from a melt, at 3 K/ps from 1,900 to 700 K, at no pressure. r²SCAN relaxed the cells to zero pressure, though a cube keeps a shear stress of about 1 GPa, and aged them: it put a vacancy (neutral, and +2) or a proton at each O, or a hydride beside each metal atom, relaxed, undid that and relaxed again, and kept any form that was over 0.04 eV lower with no O–O or metal–metal bond. A wider search can still find lower ones. A sputtered or ALD film isn't made so, and its structure may differ.", "known_errors": "At 14 sites of seven such defects in two compositions, r²SCAN's search was repeated with about twice the starts and paths. Two, of F and Cl in an O's place, found lower starts and hadn't ended. Of the others' 14 lowest barriers, eight stayed within 0.05 eV, and six fell, by 3 to 23%, so a lower hop is often missed. Converged again in cells four times as large, in r²SCAN at the lower cutoff, 13 barriers moved by 0.06 eV (root mean square; 4% of their mean), and one of them by about 20%. Another, which moves 26 atoms, didn't converge there. At the same structures, 94 r²SCAN barriers, none of them O₂'s, differed in VASP by 0.05 eV (root mean square; 4% of their mean), and the oxide ion's by 9%. Against the RPA at the same structures, 131 barriers of F, Cl, N₂ and the oxide ion differed by 8% in r²SCAN, 4% in HSE06, 5% in DD-PBE0 and 14% in HISS (root mean squares, over their mean of 1.3 eV). These defects' prefactors weren't tested, and nor was the harmonic approximation.", "lab_check": "We know of no measured barrier or rate that is surely this defect's, so these values are unchecked.", "cell": {"atoms": "In24 Ga24 Zn24 O96", "side_Å": 12.9, "film's_density_g/cm³": 5.88}, "site": "cell 6, site 103, an O that was chosen beside its cell's widest void", "charges": [{"charge": "0", "start": {"it_is": "an N₂ molecule", "bonds": ["N–N at 1.094 Å"], "its_anions": [{"atom": "N", "its_metals_(and_how_many_O_each_has)": "none", "Bader_charge_e": -0.07}, {"atom": "N", "its_metals_(and_how_many_O_each_has)": "none", "Bader_charge_e": -0.01}]}, "search": "12 relaxations at neighbouring places, 9 NEBs and 12 saddles, some of which may be the same", "hops": [{"hop": "N₂ moves to another place", "its_move_Å": 4.4, "saddles_on_the_way": 3, "film's_change": {"furthest_move": "N by 4.76 Å", "move_over_0.5_Å": "2 N, 6 O, 1 Zn, 1 In and 1 Ga", "bonds_broken": "1 In–O, 2 Ga–O and 2 Zn–O", "bonds_made": "1 In–O and 3 Zn–O"}, "saddle": {"its_unstable_mode_moves_most": "N", "bonds": ["N–N at 1.096 Å"], "its_anions": [{"atom": "N", "its_metals_(and_how_many_O_each_has)": "none", "Bader_charge_e": -0.09}, {"atom": "N", "its_metals_(and_how_many_O_each_has)": "none", "Bader_charge_e": 0.01}], "atoms_within_3.5_Å_of_the_moving_N_xyz": "N 0.00 0.00 0.00; N 0.24 0.72 0.79; O -1.81 -0.34 1.74; O 2.01 -0.28 -1.57; Zn 2.47 -1.08 0.19; O 0.80 2.43 -0.93; In 0.56 1.06 -2.53; O 1.20 -2.33 1.29; In -3.00 0.61 0.36; O -2.19 2.12 -0.76; In -0.60 -1.95 2.41; O 2.81 0.31 1.48; O -2.94 -0.96 -1.00; Zn 0.86 -2.12 -2.45; Ga -0.82 3.28 -0.46; O -0.73 -3.06 -1.51", "imaginary_wavenumber_cm⁻¹": 54}, "end": {"it_is": "an N₂ molecule", "bonds": ["N–N at 1.094 Å"], "its_anions": [{"atom": "N", "its_metals_(and_how_many_O_each_has)": "In at 2.39 Å (5 O)", "Bader_charge_e": -0.07}, {"atom": "N", "its_metals_(and_how_many_O_each_has)": "none", "Bader_charge_e": -0.03}]}, "end_over_the_start_eV": {"r²SCAN": 0.7, "HSE06": 0.88, "DD-PBE0": 0.91, "HISS": 1.03, "HSE06, relaxed": 0.89}, "barrier_eV": {"r²SCAN": 0.95, "HSE06": 1.07, "DD-PBE0": 1.09, "HISS": 1.22, "HSE06, relaxed": 1.07}, "barrier's_range_across_methods": {"eV": 0.27, "percent_of_their_mean": 25}, "zero-point_change_eV": -0.06, "rates": {"100 °C": {"prefactor_THz": 170.0, "log10_of_the_rate_per_second": {"r²SCAN": 1.5, "HSE06": -0.2, "DD-PBE0": -0.5, "HISS": -2.2, "HSE06, relaxed": -0.3}, "range_in_decades": 3.7}, "250 °C": {"prefactor_THz": 140.0, "log10_of_the_rate_per_second": {"r²SCAN": 5.0, "HSE06": 3.9, "DD-PBE0": 3.6, "HISS": 2.4, "HSE06, relaxed": 3.8}, "range_in_decades": 2.6}, "400 °C": {"prefactor_THz": 130.0, "log10_of_the_rate_per_second": {"r²SCAN": 7.0, "HSE06": 6.1, "DD-PBE0": 5.9, "HISS": 5.0, "HSE06, relaxed": 6.1}, "range_in_decades": 2.0}}}], "barriers_of_the_other_hops_that_were_found,_in_r²SCAN_at_the_lower_cutoff_eV": [2.65, 4.07]}], "note_on_the_runs": "A run of rough relaxations has up to four, with the time of all and the steps of the longest.", "run_times": ["rough r²SCAN relaxations of a search, in our DFT code, 3 runs (170 atoms): 837 to 909 s each on 4 vCPUs (AMD EPYC).", "rough r²SCAN bands, with their saddles and descents, in our DFT code, 9 runs (170 atoms): 441 to 4,042 s each on 4 vCPUs (AMD EPYC, Intel Xeon).", "r²SCAN saddle search and single point, in our DFT code (170 atoms): 329 s on 8 vCPUs (AMD EPYC).", "single points in HSE06, DD-PBE0, HISS, with the search for lower states, in our DFT code, 2 runs (170 atoms): 40 to 44 s each on one H100.", "HSE06 saddle search and single point, in our DFT code (170 atoms): 45 s on one H100.", "r²SCAN relaxation and single point, in our DFT code (170 atoms): 334 s on 8 vCPUs (AMD EPYC).", "HSE06 relaxation and single point, in our DFT code (170 atoms): 28 s on one H100.", "the whole cell's rough r²SCAN force constants, by finite differences, in our DFT code, 2 runs (170 atoms): 237 to 247 s each on one H100."]}